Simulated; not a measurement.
{"series": "Wet etching by H₂O₂ with HF, as an oxidant, with 3 further water molecules: Si(SiH₃)–H, with H or F on the centre", "what_changes": "the number of F groups on the centre", "about": "These values are gathered from the members' own records, and the series may have further members that aren't given here. A pair of members is compared in the methods that have both. The methods disagree on it if two put it in opposite orders, each by more than any stated margin, and it's otherwise too close to tell if one is within that margin. Signs are counted likewise. A percentage is null where the mean size is within the margin. Agreement between methods doesn't show that they're right.", "quantities": [{"quantity": "the free-energy barrier at 25 °C, in kJ/mol, as the largest rise from the separate reactants, their complex or an intermediate", "methods_and_checks": ["Each cluster is a free molecule, whose name gives the bond that breaks after a dash, or as atoms 1 and 2 of its SMILES, and one step's rate isn't a film's etch rate. The functionals' values are def2-TZVPD single points by PySCF 2.15.1, in SMD water unless another continuum is named, on B3LYP-D4's structures, which a learned potential proposed, and with B3LYP-D4's vibrations. Any CCSD(T) is Psi4 1.11's DLPNO, with MP2's correction to the basis limit and ωB97M-V's solvation. The separate reactants are the cluster alone, and the etchant with its waters, each at 1 mol/L but for water, which is pure. Every method's barrier is along the path whose top is the lowest found by ωB97M-V, though it may start from a minimum beside that path, and every method's highest free energy is on that same path, which needn't be the lowest by the other methods. These calculations missed their check against measurements. ωB97M-V's barriers are 13 kJ/mol (17%) off on average for molecules in water, and order 49 of 53 clearly different pairs rightly, but its differences are about as far off as the measured ones are large. Against films' etch rates it's 27 kJ/mol (30%) off for Si, Ge and their compounds, and 44 (54%) too low for metals' oxides. It orders only 24 of 35 clear pairs of films rightly, and wrongly makes nitride faster than silica in dilute HF, and Ge slower than Si in H₂O₂.", "In our oxidations by peroxides, ωB97M-V is on average 14 kJ/mol (about 12% of the barrier) above CCSD(T) at 100 highest saddles whose O–O is over 1.7 Å, by up to 49, but on average level with it at 292 shorter ones. So a barrier with a long O–O is probably too high, and its choice between two mechanisms with unlike O–O lengths is unreliable.", "The products' complex is the lowest oxidised form that was found, which may lie further steps beyond the last saddle.", "The etchant's parts start together, and the cost of bringing them together from a dilute bath is left out."], "members": [{"member": "SiH₂(SiH₃)–H", "note": "Oxidation in several steps. Its zero leaves out the coming together of HF and H₂O₂ from a dilute bath, whose free energy is +10 kJ/mol by ωB97M-V at 1 mol/L, from three waters round each.", "ωB97M-V": 140.6, "PBE0-D3(BJ)": 129.9, "r²SCAN-D4": 105.3, "LC-ωPBE-D3(BJ)": 153.6, "CCSD(T)": 148.1, "ωB97M-V in C-PCM": 154.0}, {"member": "Si(SiH₃)F₂–H", "note": "Oxidation in several steps. Its zero leaves out the coming together of HF and H₂O₂ from a dilute bath, whose free energy is +10 kJ/mol by ωB97M-V at 1 mol/L, from three waters round each.", "ωB97M-V": 84.9, "PBE0-D3(BJ)": 70.2, "r²SCAN-D4": 39.3, "LC-ωPBE-D3(BJ)": 95.9, "CCSD(T)": 87.3, "ωB97M-V in C-PCM": 92.0}], "agreement": {"margin": 4.0, "all methods": {"on_each_member's_sign": {"agree": 2, "disagree": 0}, "on_each_pair's_order": {"agree": 1, "disagree": 0}}, "PBE0-D3(BJ) against ωB97M-V": {"on_each_member's_sign": {"agree": 2, "disagree": 0}, "on_each_pair's_order": {"agree": 1, "disagree": 0}, "mean_difference": -12.7, "mean_absolute_difference_as_percent_of_the_mean_size": 11.3, "mean_absolute_difference_in_changes_between_members_as_percent_of_their_mean_size": 7.2}, "r²SCAN-D4 against ωB97M-V": {"on_each_member's_sign": {"agree": 2, "disagree": 0}, "on_each_pair's_order": {"agree": 1, "disagree": 0}, "mean_difference": -40.5, "mean_absolute_difference_as_percent_of_the_mean_size": 35.9, "mean_absolute_difference_in_changes_between_members_as_percent_of_their_mean_size": 18.5}, "LC-ωPBE-D3(BJ) against ωB97M-V": {"on_each_member's_sign": {"agree": 2, "disagree": 0}, "on_each_pair's_order": {"agree": 1, "disagree": 0}, "mean_difference": 12.0, "mean_absolute_difference_as_percent_of_the_mean_size": 10.6, "mean_absolute_difference_in_changes_between_members_as_percent_of_their_mean_size": 3.6}, "CCSD(T) against ωB97M-V": {"on_each_member's_sign": {"agree": 2, "disagree": 0}, "on_each_pair's_order": {"agree": 1, "disagree": 0}, "mean_difference": 4.95, "mean_absolute_difference_as_percent_of_the_mean_size": 4.4, "mean_absolute_difference_in_changes_between_members_as_percent_of_their_mean_size": 9.2}, "ωB97M-V in C-PCM against ωB97M-V": {"on_each_member's_sign": {"agree": 2, "disagree": 0}, "on_each_pair's_order": {"agree": 1, "disagree": 0}, "mean_difference": 10.2, "mean_absolute_difference_as_percent_of_the_mean_size": 9.1, "mean_absolute_difference_in_changes_between_members_as_percent_of_their_mean_size": 11.3}}}, {"quantity": "the path's highest free energy above the separate reactants at 25 °C, in kJ/mol", "methods_and_checks": ["Each cluster is a free molecule, whose name gives the bond that breaks after a dash, or as atoms 1 and 2 of its SMILES, and one step's rate isn't a film's etch rate. The functionals' values are def2-TZVPD single points by PySCF 2.15.1, in SMD water unless another continuum is named, on B3LYP-D4's structures, which a learned potential proposed, and with B3LYP-D4's vibrations. Any CCSD(T) is Psi4 1.11's DLPNO, with MP2's correction to the basis limit and ωB97M-V's solvation. The separate reactants are the cluster alone, and the etchant with its waters, each at 1 mol/L but for water, which is pure. Every method's barrier is along the path whose top is the lowest found by ωB97M-V, though it may start from a minimum beside that path, and every method's highest free energy is on that same path, which needn't be the lowest by the other methods. These calculations missed their check against measurements. ωB97M-V's barriers are 13 kJ/mol (17%) off on average for molecules in water, and order 49 of 53 clearly different pairs rightly, but its differences are about as far off as the measured ones are large. Against films' etch rates it's 27 kJ/mol (30%) off for Si, Ge and their compounds, and 44 (54%) too low for metals' oxides. It orders only 24 of 35 clear pairs of films rightly, and wrongly makes nitride faster than silica in dilute HF, and Ge slower than Si in H₂O₂.", "In our oxidations by peroxides, ωB97M-V is on average 14 kJ/mol (about 12% of the barrier) above CCSD(T) at 100 highest saddles whose O–O is over 1.7 Å, by up to 49, but on average level with it at 292 shorter ones. So a barrier with a long O–O is probably too high, and its choice between two mechanisms with unlike O–O lengths is unreliable.", "The products' complex is the lowest oxidised form that was found, which may lie further steps beyond the last saddle.", "The etchant's parts start together, and the cost of bringing them together from a dilute bath is left out."], "members": [{"member": "SiH₂(SiH₃)–H", "ωB97M-V": 140.6, "PBE0-D3(BJ)": 129.9, "r²SCAN-D4": 105.3, "LC-ωPBE-D3(BJ)": 153.6, "CCSD(T)": 148.1, "ωB97M-V in C-PCM": 154.0}, {"member": "Si(SiH₃)F₂–H", "ωB97M-V": 84.9, "PBE0-D3(BJ)": 70.2, "r²SCAN-D4": 39.3, "LC-ωPBE-D3(BJ)": 95.9, "CCSD(T)": 87.3, "ωB97M-V in C-PCM": 92.0}], "agreement": {"margin": 4.0, "all methods": {"on_each_member's_sign": {"agree": 2, "disagree": 0}, "on_each_pair's_order": {"agree": 1, "disagree": 0}}, "PBE0-D3(BJ) against ωB97M-V": {"on_each_member's_sign": {"agree": 2, "disagree": 0}, "on_each_pair's_order": {"agree": 1, "disagree": 0}, "mean_difference": -12.7, "mean_absolute_difference_as_percent_of_the_mean_size": 11.3, "mean_absolute_difference_in_changes_between_members_as_percent_of_their_mean_size": 7.2}, "r²SCAN-D4 against ωB97M-V": {"on_each_member's_sign": {"agree": 2, "disagree": 0}, "on_each_pair's_order": {"agree": 1, "disagree": 0}, "mean_difference": -40.5, "mean_absolute_difference_as_percent_of_the_mean_size": 35.9, "mean_absolute_difference_in_changes_between_members_as_percent_of_their_mean_size": 18.5}, "LC-ωPBE-D3(BJ) against ωB97M-V": {"on_each_member's_sign": {"agree": 2, "disagree": 0}, "on_each_pair's_order": {"agree": 1, "disagree": 0}, "mean_difference": 12.0, "mean_absolute_difference_as_percent_of_the_mean_size": 10.6, "mean_absolute_difference_in_changes_between_members_as_percent_of_their_mean_size": 3.6}, "CCSD(T) against ωB97M-V": {"on_each_member's_sign": {"agree": 2, "disagree": 0}, "on_each_pair's_order": {"agree": 1, "disagree": 0}, "mean_difference": 4.95, "mean_absolute_difference_as_percent_of_the_mean_size": 4.4, "mean_absolute_difference_in_changes_between_members_as_percent_of_their_mean_size": 9.2}, "ωB97M-V in C-PCM against ωB97M-V": {"on_each_member's_sign": {"agree": 2, "disagree": 0}, "on_each_pair's_order": {"agree": 1, "disagree": 0}, "mean_difference": 10.2, "mean_absolute_difference_as_percent_of_the_mean_size": 9.1, "mean_absolute_difference_in_changes_between_members_as_percent_of_their_mean_size": 11.3}}}]}